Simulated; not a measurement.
{"formula": "CoTa2S5", "space_group": "Cmcm", "property": "magnetic ground state among collinear orders", "method": {"name": "r²SCAN+rVV10", "program": "dft", "known_error": "On metals of V to Ni other than oxides and halides in our tests, it told rightly whether a magnet has a net moment or is an antiferromagnet in 82 of 96, made strong magnets' net moments 14% too large on average, and gave moments to 13 of 22 that have no magnetic order. Its competing phases and elements may have used any of our builds. Put on one zero, their energies agreed within 0.13 meV per atom in nine of ten, but about one magnetic run in fifty ended in another state."}, "notes": ["The moments are spins alone, and a site's is that within a sphere whose radius is about 0.4 of its atom's shortest bond.", "A label such as S1 counts that element's sites, in the structure's order.", "The values with spin–orbit coupling rest on a further run, with no atom moved and the spins started along c. All the others leave it out.", "Plain r²SCAN's moments in the antiferromagnetic metals that we tested were about right where the measured ones are large, but 1 to 2 μB too high where those are about 2 μB or less. Plain r²SCAN also gives moments, small or large, to many metals that have no magnetic order."], "caution": "Some of these results are doubtful; see the notes after them.", "values": {"magnetic_order": "antiferromagnetic", "kind_of_order_is_decided_in_this_method": true, "net_moment_μB_per_formula_unit": 0.0, "site_moments_μB": {"Co": [1.39, -1.39], "Ta": [0.11, -0.11], "S1": [0.05, -0.05]}, "with_spin_orbit": {"sizes_of_spin_moments_μB": {"Co": 1.37}}, "without_it_on_the_same_k_points": {"sizes_of_spin_moments_μB": {"Co": 1.38}}, "list_of_orders": [{"order": "the ground state's order (spins opposed in none of the Co–Co pairs at 3.36 Å, none at 6.39 Å and all at 7.87 Å)", "energy_meV_per_magnetic_atom": -4.6}, {"order": "spins opposed in none of the Co–Co pairs at 3.36 Å, none at 6.39 Å and half at 7.87 Å", "energy_meV_per_magnetic_atom": -2.6}, {"order": "spins opposed in none of the Co–Co pairs at 3.36 Å, all at 6.39 Å and all at 7.87 Å", "energy_meV_per_magnetic_atom": -2.5}, {"order": "spins opposed in none of the Co–Co pairs at 3.36 Å, all at 6.39 Å and half at 7.87 Å", "energy_meV_per_magnetic_atom": -0.2}, {"order": "parallel spins", "energy_meV_per_magnetic_atom": 0}, {"order": "spins opposed in all of the Co–Co pairs at 3.36 Å, half at 6.39 Å and half at 7.87 Å (1.0 μB on Co)", "energy_meV_per_magnetic_atom": 38}]}, "structure": {"cell": {"a": 3.359, "b": 12.354, "c": 15.127}, "sites": [["Co", "4c", 0, 0.1943, 0.25], ["Ta", "8f", 0, 0.2797, 0.6078], ["S", "4c", 0, 0.8171, 0.25], ["S", "8f", 0, 0.0825, 0.1354], ["S", "8f", 0, 0.3505, 0.05]], "relaxed_in": "r²SCAN+rVV10", "starting_structure": "a guess, made by putting other elements into another crystal's structure, and relaxing or resizing it with learned potentials"}, "ground_state": {"method": "r²SCAN+rVV10", "program": "dft", "energy_above_hull_meV_per_atom": 38}, "notes_on_the_results": {"notes": ["By their coarse meshes of k-points, the list's energies can be several meV off.", "Spins are parallel out to 6.72 Å, and opposed in all of the Co–Co pairs at 7.87 Å and in none at 7.97 Å. The spins form alternating (001) layers, 7.6 Å apart.", "This is the lowest state found from 16 collinear starts. The list's distances and energies, per Co, are from rougher runs with fewer k-points, on the structure relaxed from parallel spins. With the two compared states relaxed and with the full k-points, this state lies 5.2 meV per Co below parallel spins. The list leaves out further states, from +3.2 up.", "The ground state's bands, in r²SCAN+rVV10, touch or overlap only slightly, and that functional can close a real gap."]}}